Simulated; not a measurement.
{"formula": "CsCu3Sc2S5", "space_group": "Cmcm", "property": "orbital make-up of the electronic states", "method": {"name": "r²SCAN, with Löwdin's projections of the states", "program": "our DFT code", "known_error": "In our tests on 61 crystals, our DFT code and VASP agreed within 0.05 eV on a centre and 1 point on a share nine times in ten, but another choice of orbitals often changes a share by 10 to 60% of itself, and typically moves a centre by 0.1 eV, or by 0.3 for an early metal's d and 0.7 for a metal's p."}, "notes": ["Our DFT code projects the states on free atoms' orbitals, made orthogonal by Löwdin's method, and our own script averages over energy, so counts and shares are approximate.", "A shell's centre is the mean energy of the middle 80% of its filled states, over all its element's atoms, and its marks are the means around their 10% and 90% points. Its count includes its share of the bonds, so a formally empty shell has one too.", "Energies are from the valence-band top, and states are counted down to −12 eV, or −17 for Cs 5p, Sc 3d and S 3p. A shell may have gaps between its marks, so its centre is a mean and needn't be a level. Weight in a distant band can pull a mark far out, and the centre too.", "The shares of the highest filled and the lowest empty state are means over any states that are degenerate with them. Those within 0.3 eV can differ, since a flatter band nearby can outweigh that state.", "The rest of the states lies in shells that aren't named, such as most elements' outer s, or in no orbital, as between the atoms. Most metals' empty p shells aren't projected on, so their neighbours' counts and shares take in part of that weight.", "The empty d shell of Cs isn't projected on, so the other atoms' shares take in part of that weight.", "The d shell of Sc is wide enough to take in part of the neighbours' states, so its weight in the filled states can be too high.", "These states are calculated without spin–orbit coupling, which would split Cs 5p.", "The remaining notes are on the crystal's structure and ground state.", "r²SCAN puts Cu's and Ag's filled d levels too high, so such a compound's gap is typically 0.6 to 1.1 eV too narrow, and can close."], "values": {"filled_shells": {"Cs 5p": {"electrons_per_atom": 6.0, "centre_eV": -8.52, "lower_mark_eV": -9.1, "upper_mark_eV": -7.0}, "Cu 3d": {"electrons_per_atom": 9.7, "centre_eV": -2.12, "lower_mark_eV": -4.0, "upper_mark_eV": -0.9}, "Sc 3d": {"electrons_per_atom": 1.7, "centre_eV": null, "lower_mark_eV": null, "upper_mark_eV": -1.1}, "S 3p": {"electrons_per_atom": 5.0, "centre_eV": -3.65, "lower_mark_eV": -5.5, "upper_mark_eV": -1.0}}, "shares_within_0.3_eV_of_the_valence_band_top_percent": {"S 3p": 49, "Cu 3d": 44, "Sc 3d": 3, "the rest": 4}, "shares_within_0.3_eV_of_the_conduction_band_bottom_percent": {"Sc 3d": 75, "S 3p": 8, "Cu 3d": 6, "the rest": 12}, "shares_of_the_highest_filled_state_percent": {"S 3p": 56, "Cu 3d": 41, "Sc 3d": 1, "the rest": 1}, "shares_of_the_lowest_empty_state_percent": {"Sc 3d": 78, "Cu 3d": 7, "S 3p": 6, "the rest": 10}}, "structure": {"cell": {"a": 3.819, "b": 13.862, "c": 16.023}, "sites": [["Cs", "4c", 0, 0.0646, 0.25], ["Cu", "4c", 0, 0.3502, 0.25], ["Cu", "8f", 0, 0.418, 0.5392], ["Sc", "8f", 0, 0.1933, 0.5933], ["S", "4c", 0, 0.766, 0.25], ["S", "8f", 0, 0.1747, 0.0661], ["S", "8f", 0, 0.4322, 0.11]], "relaxed_in": "r²SCAN", "starting_structure": "a guess, made by putting other elements into another crystal's structure, and relaxing or resizing it with learned potentials"}, "ground_state": {"method": "r²SCAN", "program": "our DFT code", "energy_above_hull_meV_per_atom": 3, "magnetic_order": "none"}, "notes_on_the_results": {"notes": ["Part of Sc 3d lies far down, among the s bands, which pull its lower mark down to −9.9 eV, and can pull its centre too, which comes out at −3.50 eV, so neither is given as a value.", "The highest energy at which Cs 5p holds most of the states is −7.87 eV, and the next band begins 1.50 eV above that."]}, "run_times": {"this_property": ["Our DFT code, r²SCAN single point with density of states (22 atoms, 147 k-points, 900-point k-mesh for the density of states): 2.0 min on 16 vCPUs (Intel Xeon)."]}}